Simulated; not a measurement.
{"property": "local vibrational modes of a defect", "host": "wurtzite GaN", "formula": "GaN", "defect": "B on a site of Ga paired with an interstitial Ga", "symbol": "B_Ga–Ga_i", "charge": "+1", "space_group_of_the_host": "P6_3mc", "series": ["Local modes of B on a site of Ga paired with another defect, in wurtzite GaN", "Local modes of B_Ga–Ga_i in wurtzite GaN, by charge", "Local modes of B_Ga–Ga_i(+1) across hosts"], "method": "Every value is calculated by DFT, and not measured, in the plane-wave PAW program VASP 6.6.1, and is in the meta-GGA r²SCAN unless it's under another method's name. The cell has 72 sites, on the lattice of r²SCAN in our DFT code, with one mean-value k-point, a cutoff of 500 eV and the PAW files B_GW, Ga_d_GW and N_GW_new. Its charge has a uniform background, and its forces no correction for that. Each run began with a rough one in PBEsol, from neutral atoms, whose mismatch in charge can set off a BRMIX warning there. The form and spin that it starts from were the lowest at this charge in HSE06, in a search of many sites, shapes and spins in our DFT code, on an earlier build, in which this charge is stable for some Fermi levels. That leaves out states whose carrier spreads into the host's bands. Such a search misses a lower form in about 4% of cases. r²SCAN relaxed that start, and moved the light atom (B#1) by ±0.02 Å along three axes. The other force constants began as the perfect supercell's in r²SCAN, with guessed springs for new bonds. Those that a local mode needs were then calculated, by further moves along it, until at least 95% of it lay along calculated moves. That analysis is by our own code. To compare methods, the screened hybrid HSE06 and the GGAs PBEsol and RPBE were each set to relax the defect in that cell, and to move it there along the highest of those modes, up to three (only the highest of a degenerate set), allowing for a small change in their shape. All keep that one lattice. Each method's own would change its values. There is no dispersion term, spin–orbit coupling, temperature or zero-point expansion of the lattice.", "lab_check": "For modes of heavier atoms, r²SCAN passed a check against 45 measured lines in semiconductors, with none in an oxide. It found no mode for one. Its harmonic values of the rest were 2.0% off on average and 9% at worst, and its changes between defects in one host were 8% off, with the right sign in 269 of the 270 that were over 3%. HSE06 was about 2% off, and PBEsol and RPBE 3 to 4% too low. Over both H and heavier atoms, 45 isotope shifts were 4.6% off. Most of the measured lines were read in abstracts, reviews and tables, and no mode in a gap of the host's bands was among them.", "known_error": "In 95 defects in oxides, nitrides and other crystals with wide gaps, a cell of about twice this size changed local modes by 0.5% on average and 2.6% at most, but for one that relaxed otherwise. A 2×2×2 k-mesh changed those of about 120 defects by 0.2% on average and 3% at most. Harder PAW files at 950 eV changed 115 defects' modes by 0.5% on average and 7% at most. Moving every atom changed three defects' by at most 0.2%. A mode near a band's edge can count as local in one cell and not in another, and one can be missed if it's weakly localised, above all in a gap, or if it lies mostly on a displaced neighbour. Under 1,000 cm⁻¹ HSE06's values, which come from its forces, are now and then rough. ", "definitions": "A local mode here lies outside the perfect crystal's phonon bands (over 1% above their top, or in a gap and 2.5% clear of them), and has at least 30% of its kinetic energy on the light atoms and their neighbours. The defect's other atoms may have modes of their own, which are given apart, and only where they were calculated and lie over 2% above the bands. The point group is that of the atoms within about 3 Å of the defect, to 0.05 Å. Modes that it makes degenerate are given as one, at their mean, since the cell's shape and its k-points can split them, and can lower the point group too. Wavenumbers are harmonic unless they're called anharmonic, and are for each element's commonest isotope. Whether a mode shows in infrared absorption or Raman scattering isn't calculated. A light atom's force constants and own wavenumbers are with every other atom held, along its three principal axes, and aren't lines of a spectrum. Its quartiles are those of the wavenumbers among which its kinetic energy along that axis is shared once all atoms move. Inside the host's bands these are rough, since they rest mostly on the perfect crystal's force constants, and are no sharp lines. A small v is a vacancy.", "notes": ["The defect's name may not fit its relaxed structure. The values are those of the structure that is given."], "structure_in_r²SCAN": {"shape": "One B lies 0.44 Å from a 4-fold site of N, with 1 N at 1.27 Å and 4 Ga at 1.93 to 2.46 Å. Of the host's other atoms, these have drawn apart: Ga–N from 1.95 to 3.20 Å.", "point_group": "Cs", "atoms_Å": {"B#1": "0.000 0.000 0.000", "N#2": "1.013 -0.601 -0.480", "Ga#3": "-1.580 0.903 0.650", "Ga#4": "2.208 0.764 0.537", "Ga#5": "0.418 -2.314 0.531", "Ga#6": "0.417 -0.254 -2.407"}, "largest_force_left_eV/Å": 0.005}, "electrons_in_r²SCAN": {"net_spin_μB": 0, "least_gap_within_one_spin_at_the_k_point_eV": 3.55, "energies_of_other_net_spins_above_it_unrelaxed_eV": {"2 μB": 3.51}}, "top_of_the_host's_phonon_bands_in_r²SCAN": "742 cm⁻¹, from the force constants of a perfect cell of 156 sites. Those lack the long-range field of the longest longitudinal optical waves, which may lie higher, or in a gap. Without that field a gap among the optical bands can also close, and a mode in it then isn't listed.", "local_modes": [{"r²SCAN_wavenumber_cm⁻¹": 1804, "degeneracy": 1, "lies": "143% above the host's phonon bands", "motion": "It mainly stretches N#2–B#1.", "shares_of_its_kinetic_energy": {"B#1": 0.62, "N#2": 0.38}, "moves_for_a_longest_of_1": {"B#1": "-0.80 0.47 0.38", "N#2": "0.55 -0.33 -0.26"}, "changes_of_bonds_with_those_moves": {"B#1–N#2": 1.69, "B#1–Ga#3": -1.02, "B#1–Ga#4": 0.5, "B#1–Ga#5": 0.51, "B#1–Ga#6": 0.56}, "direction_of_B#1's_move": "68° from the c axis", "isotopes_in_r²SCAN": [{"change": "¹⁰B in place of ¹¹B at B#1", "wavenumber_cm⁻¹": 1859, "shift_cm⁻¹": 55.1}, {"change": "¹⁵N in place of ¹⁴N at N#2", "wavenumber_cm⁻¹": 1781, "shift_cm⁻¹": -22.6}], "by_method_cm⁻¹": {"r²SCAN": 1804, "HSE06": 1835, "PBEsol": 1745, "RPBE": 1750}, "methods'_range_as_%_of_their_mean": 5.1}, {"r²SCAN_wavenumber_cm⁻¹": 502, "degeneracy": 1, "lies": "in the gap between the host's phonon bands, from 342 to 538 cm⁻¹", "shares_of_its_kinetic_energy": {"N#2": 0.47, "B#1": 0.26, "Ga#3": 0.22}, "moves_for_a_longest_of_1": {"B#1": "0.68 -0.37 -0.29", "N#2": "0.77 -0.48 -0.42", "Ga#3": "-0.25 0.14 0.11"}, "changes_of_bonds_with_those_moves": {"B#1–N#2": 0.17, "B#1–Ga#3": 1.14, "B#1–Ga#4": -0.46, "B#1–Ga#5": -0.44, "B#1–Ga#6": -0.49}, "direction_of_B#1's_move": "69° from the c axis", "isotopes_in_r²SCAN": [{"change": "¹⁰B in place of ¹¹B at B#1", "wavenumber_cm⁻¹": 508, "shift_cm⁻¹": 5.9}, {"change": "¹⁵N in place of ¹⁴N at N#2", "wavenumber_cm⁻¹": 493, "shift_cm⁻¹": -8.2}], "by_method_cm⁻¹": {"r²SCAN": 502, "HSE06": 499, "PBEsol": 481, "RPBE": 483}, "methods'_range_as_%_of_their_mean": 4.3}], "light_atoms_in_r²SCAN": [{"atom": "B#1", "neighbours_Å": {"N#2": 1.272, "Ga#3": 1.933, "Ga#4": 2.398, "Ga#5": 2.411, "Ga#6": 2.456}, "principal_axes": [{"axis": "-0.80 0.47 0.38", "force_constant_eV/Å²": 85.1, "own_wavenumber_cm⁻¹": 1449, "quartiles_cm⁻¹": [500, 1800, 1800]}, {"axis": "0.34 -0.17 0.93", "force_constant_eV/Å²": 4.59, "own_wavenumber_cm⁻¹": 337, "quartiles_cm⁻¹": [320, 340, 340]}, {"axis": "0.50 0.87 -0.03", "force_constant_eV/Å²": 4.31, "own_wavenumber_cm⁻¹": 326, "quartiles_cm⁻¹": [320, 320, 330]}]}], "bonds_by_method_Å": {"B#1–N#2": {"r²SCAN": 1.272, "HSE06": 1.268, "PBEsol": 1.284, "RPBE": 1.284}}, "host_crystal": {"primitive_cell_Å": ["3.1839 0.0000 0.0000", "-1.5920 2.7574 0.0000", "0.0000 0.0000 5.1846"], "supercell_matrices": {"72 sites": [[-2, 1, 1], [2, -1, 1], [3, 3, 1]]}}, "run_times": ["r²SCAN relaxation, force constants and local modes, in VASP, in the small cell (73 atoms): 4,113 s on 16 vCPUs (Intel Xeon).", "HSE06 relaxation and displacements, in VASP, in the small cell (73 atoms): 1,992 s on 32 vCPUs (AMD EPYC).", "PBEsol relaxation and displacements, in VASP, in the small cell (73 atoms): 337 s on 16 vCPUs (AMD EPYC).", "RPBE relaxation and displacements, in VASP, in the small cell (73 atoms): 527 s on 16 vCPUs (AMD EPYC).", "r²SCAN single point at another spin, in VASP, in the small cell (73 atoms): 227 s on 16 vCPUs (AMD EPYC)."]}